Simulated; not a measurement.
{"formula": "Ca2TiO4", "space_group": "Pnma", "property": "lattice thermal conductivity", "of": {"temperature_K": 300}, "method": {"name": "the phonons' Boltzmann equation with three-phonon, four-phonon and isotope scattering, and wave-like tunnelling between branches, on forces from r²SCAN", "program": "The DFT code, phono3py 4.13 and FourPhonon 1.3, with our own scripts for the force constants", "known_error": "In our test of r²SCAN near 300 K on 44 crystals that are bonded in three dimensions, it lay typically 13% above single crystals' measured values and 50% above polycrystals', and one in ten was off by a factor of 2."}, "notes": ["The crystal is taken as perfectly ordered, and any mixing of its elements on one kind of site, as in a solid solution, would usually lower the conductivity, and greatly if their masses differ widely.", "The conductivity is a mean over directions, for the perfect lattice as it is at 0 K, whether or not that survives to this temperature.", "The force constants were fitted to the forces in 50 randomly displaced supercells, with Born charges found by perturbation theory with r²SCAN.", "The strongest bonds set the cubic forces' share, which says little of a loosely held atom.", "The carriers' medians are weighted by the heat that each mode carries, and that of the free path needn't be the product of the other two. These medians follow whichever modes still carry the heat, so more scattering can raise them.", "Branches are counted from the lowest at each wavevector.", "The phonons' mesh has 189 wavevectors, and a listed mode's share of the heat is that of all its equivalent wavevectors together. The modes nearest Γ also stand for the longer waves that the mesh misses, so their shares, and those of the lowest frequencies, depend on the mesh.", "Tunnelling between branches is in the conductivity, and is left out of the shares of the heat and of the medians.", "The grains' walls are taken to scatter every phonon. The values by axis within one grain have the bulk crystal's tunnelling.", "An element's sites are numbered in the order in which the structure lists them.", "Wavevectors q are in the reciprocal axes of the conventional cell.", "The remaining notes are on the crystal's structure and ground state.", "In a wide-gap oxide of Ti, V, Nb, Ta, Mo or W, the gap in r²SCAN is typically 0 to 15% below the measured edge of absorption, by our tests."], "values": {"conductivity_W_per_m_K": 6.4, "conductivity_by_axis_W_per_m_K": {"a": 4.3, "b": 7.3, "c": 7.5}, "isotopically_pure_conductivity_W_per_m_K": 6.5, "conductivity_in_100_nm_grains_W_per_m_K": 4.4, "conductivity_by_axis_within_one_100_nm_grain_W_per_m_K": {"a": 2.9, "b": 5.2, "c": 5.0}, "frequency_below_which_heat_is_carried_in_100_nm_grains_cm-1": {"50%": 91, "90%": 199}, "percent_of_heat_by_the_lowest_three_branches_in_100_nm_grains": 50, "lattice_thermal_diffusivity_mm2_per_s": 2.9, "isochoric_heat_capacity_MJ_per_m3_K": 2.17, "heat_carriers": {"median_free_path_nm": 36, "median_speed_km_per_s": 3.5, "median_lifetime_ps": 8.9, "percent_of_heat_capacity_that_carries_half_the_heat": 0.99}, "frequency_below_which_heat_is_carried_cm-1": {"50%": 71, "90%": 171}, "percent_of_heat_by_frequency_cm-1": {"0 to 50": 27, "50 to 75": 24, "75 to 100": 18, "100 to 125": 10, "125 to 150": 6, "150 to 175": 5, "175 to 200": 3, "200 to 225": 1, "225 to 250": 1, "over 250": 5}, "percent_of_heat_by_branch": {"1": 20, "2": 27, "3": 17, "4": 6, "5": 5, "6": 2, "7 to 84": 24}, "modes_that_carry_the_most_heat": [{"branch": 3, "at": "q = (0, 0, 1/9)", "equivalent_wavevectors": 2, "frequency_cm-1": 55, "speed_km_per_s": 7.9, "lifetime_ps": 33, "percent_of_heat": 5.4}, {"branch": 2, "at": "q = (0, 1/7, 1/9)", "equivalent_wavevectors": 4, "frequency_cm-1": 39, "speed_km_per_s": 4.0, "lifetime_ps": 58, "percent_of_heat": 4.6}, {"branch": 2, "at": "q = (1/3, 0, 1/9)", "equivalent_wavevectors": 4, "frequency_cm-1": 44, "speed_km_per_s": 3.6, "lifetime_ps": 42, "percent_of_heat": 3.5}, {"branch": 3, "at": "q = (0, 1/7, 0)", "equivalent_wavevectors": 2, "frequency_cm-1": 48, "speed_km_per_s": 6.6, "lifetime_ps": 24, "percent_of_heat": 2.9}, {"branch": 2, "at": "q = (1/3, 1/7, 1/9)", "equivalent_wavevectors": 8, "frequency_cm-1": 54, "speed_km_per_s": 3.6, "lifetime_ps": 19, "percent_of_heat": 2.7}, {"branch": 1, "at": "q = (1/3, 1/7, 1/9)", "equivalent_wavevectors": 8, "frequency_cm-1": 48, "speed_km_per_s": 3.5, "lifetime_ps": 18, "percent_of_heat": 2.4}, {"branch": 3, "at": "q = (0, 1/7, 1/9)", "equivalent_wavevectors": 4, "frequency_cm-1": 71, "speed_km_per_s": 7.0, "lifetime_ps": 9.1, "percent_of_heat": 2.2}, {"branch": 3, "at": "q = (1/3, 0, 0)", "equivalent_wavevectors": 2, "frequency_cm-1": 59, "speed_km_per_s": 5.5, "lifetime_ps": 16, "percent_of_heat": 2.0}], "heat_capacity_weighted_anharmonic_linewidth_percent_of_frequency": 1.6, "cubic_forces_at_classical_thermal_displacements_percent_of_harmonic": 15, "four_phonon_percent_of_heat_carrying_phonons_scattering": 4, "tunnelling_percent_of_conductivity": 6}, "structure": {"cell": {"a": 11.356, "b": 6.754, "c": 5.39}, "sites": [["Ca", "4a", 0, 0, 0], ["Ca", "4c", 0.2223, 0.25, 0.4929], ["Ti", "4c", 0.4038, 0.25, 0.9351], ["O", "4c", 0.0479, 0.25, 0.7152], ["O", "4c", 0.4071, 0.25, 0.2755], ["O", "8d", 0.1633, 0.5397, 0.2802]], "relaxed_in": "r²SCAN", "starting_structure": "a guess, made by putting other elements into another crystal's structure, and relaxing or resizing it with learned potentials"}, "ground_state": {"method": "r²SCAN", "program": "dft", "energy_above_hull_meV_per_atom": 0, "magnetic_order": "none"}, "notes_on_the_results": {"notes": ["The conductivity would be 4% higher without four-phonon scattering, and unchanged in the relaxation-time approximation.", "Our own correction for the longest sound waves, which phono3py's mesh samples poorly, gives 14% of the conductivity.", "Tunnelling isn't calculated again for the mean values without four-phonon scattering, with one isotope of each element and in grains, but is held at 0.41 W/(m K).", "By the fitted force constants, the lowest optical mode at Γ is 69 cm⁻¹, with 62% of its kinetic energy on Ca (51% on Ca1 and 11% on Ca2), 24% on O (13% on O1) and 14% on Ti; and the lowest mode of the waves that double the cell, at q = (1/2, 0, 0), is 51 cm⁻¹, moving the atoms mostly along b, with 43% of its kinetic energy on Ca (25% on Ca1 and 18% on Ca2), 32% on O (15% on O3) and 25% on Ti.", "A separate calculation of its harmonic spectrum, by frozen waves, found no imaginary mode at its own wavevectors."]}, "run_times": {"this_property": ["Drawing of randomly displaced supercells: 3 s on 4 vCPUs (AMD EPYC).", "r²SCAN single point, 50 runs: from 8 s (140 atoms, 1 k-point) to 46 s (140 atoms, 6 k-points) on 16 vCPUs (AMD EPYC), summing to 16 min.", "r²SCAN single point, 4 runs (84 atoms, 2 k-points): 19 to 28 s each on 4 vCPUs (AMD EPYC), summing to 92 s.", "r²SCAN DFPT permittivity and Born charges with their ground state (28 atoms, 24 k-points, further k-points of its own for the field's response): 18 s on 16 vCPUs (AMD EPYC).", "phono3py and FourPhonon, phonon Boltzmann transport with three-phonon scattering and randomly sampled four-phonon processes, after a fit of force constants to given forces (28 atoms, 189 three-phonon q-points): 5.3 min on 16 vCPUs (Intel Xeon).", "Together these used 5.8 vCPU-hours."]}}